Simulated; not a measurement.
{"material": "P6/mmm TaB₂(10-12) on Fm-3m PbSe(100)", "family": "metals on semiconductors and insulators", "design": {"substrate": "PbSe", "film": "TaB2", "fit": 1}, "method": "One abrupt interface between two stoichiometric slabs in vacuum, at 0 K, with the film strained to the substrate. Indices are on the axes of each space group's standard setting. Each crystal was relaxed beforehand in r²SCAN+rVV10 in VASP. The learned potential PET-MAD ranked its faces and endings, and with D3 chose the arrangement, and but for magnetic metals and some other magnets set the film's thinning and inner displacements and each slab's far face, which DFT holds as they are. r²SCAN+rVV10 in our DFT code (PAW, 480 eV, dipole correction) relaxed up to 6 Å on each side of the interface, and the same atoms of each slab alone, for up to three pairs of endings. The values are those of the pair with the highest work of separation less the cost of its two cuts, which is the potential's less what the bare slabs gain in DFT. Band edges are those of the unstrained bulk crystals in HSE06, plus any spin–orbit shift, lined up by the atoms' potentials in each slab's middle, and followed to the interface along any field there. The spin–orbit shifts of PbSe are HSE06's own, on that build. They're how far the whole zone's edges move, against the mean potential, when the coupling is turned on.", "check_against_measurements": {"summary": "The barriers were compared with published measurements on 249 pairs, whatever face was measured and with a pair's two barriers related by its measured gap, and were 0.45 eV off for electrons and 0.53 for holes (root mean square), with the largest misses on wide gaps. Their differences between two substrates under one metal beat predicting none, though for electrons only narrowly without the gaps of over 5 eV, but those between two metals on one substrate didn't: they were 0.44 eV off against 0.38, though 70% of those measured at 0.2 eV or more had the right sign. The works were compared with those of 62 pairs, mostly from liquid drops on ceramics or glass and then raised by 28% (the median by which the solid metals' calculated surface energies exceed their liquids' measured surface tensions), and were 0.76 J/m² too high on average, most of all on nitrides, SiC and diamond, and their differences were worse than predicting none (1.04 against 0.54 J/m²). The dipole is unchecked. Where two metals' barriers were calculated to differ by 0.65 eV or more, the measured difference was typically a third of that, so a ranking of metals is the calculation's, and may not hold in real contacts. The 25 electron barriers that were calculated at 0.6 eV or less, with 1.5 eV or more for holes, were 0.5 eV too low on average. About a fifth of the library was added after this comparison: most of its magnets, ordered alloys and semimetals, every crystal of over 24 atoms, and those with Pr, Nd or a noble gas. Eleven electron barriers with those metals, seven of them Cr's, were then 0.77 eV off, or 0.43 without Cr on BN, which was 2.2 eV too low. Three more were stopped unfinished.", "properties": {"electron barrier": {"bar": "missed, with an error in a change of substrate of 0.63 eV, against a bar of 0.40 and 1.31 for predicting no change", "least_change_taken_as_resolved": "0.65 eV"}, "hole barrier": {"bar": "missed, with an error in a change of substrate of 0.80 eV, against a bar of 0.40 and 1.71 for predicting no change", "least_change_taken_as_resolved": "0.8 eV"}}, "failed": {"a barrier's change between two metals on one substrate": "an error of 0.44 eV, against a bar of 0.40 and 0.38 for predicting no change", "work of separation": "an error in a change of 1.04 J/m², against a bar of 0.45 and 0.54 for predicting no change"}}, "known_limit": "Against measurements of liquid metals on crystals with a gap, this method's works of separation did worse than predicting no change. They are those of ideal, clean faces, and can be many times the measured ones, above all on diamond, SiC and nitrides. Our DFT code often warns that a k-mesh, which is shifted off Γ, lacks the crystal's symmetry. For 107 bulk crystals with that warning, the HSE06 gaps were within 0.1 eV of VASP's. Its effect on the slabs is untested.", "warnings": ["Nothing tests how far the two crystals would react in time, or whether this interface could be grown. Other faces, endings or oxygen contents can give very different values."], "caution": "Some of these results are doubtful; see the notes after them.", "substrate": {"formula": "PbSe", "space_group": "Fm-3m", "lattice_lengths_A": [6.145, 6.145, 6.145], "face": "(100)", "cells_in_the_ending": 1, "outer_planes_before_relaxing": "PbSe, PbSe at 3.1 Å", "on_the_relaxed_bare_face": "each element's outermost atom lies at a depth of 0.0 Å for Se and 0.1 Å for Pb", "hse06_gap_eV": 0.15, "r2scan_rvv10_gap_without_spin_orbit_coupling_eV": 0.57, "spin_orbit_coupling_included": true, "bare_ionisation_energy_eV": 4.51, "bare_electron_affinity_eV": 4.36}, "film": {"formula": "TaB2", "space_group": "P6/mmm", "lattice_lengths_A": [3.082, 3.082, 3.31], "face": "(10-12)", "cells_in_the_ending": 1, "outer_planes_before_relaxing": "Ta, B at 0.5 Å, B at 0.9 Å, Ta at 1.4 Å", "on_the_relaxed_bare_face": "each element's outermost atom lies at a depth of 0.0 Å for Ta and 0.1 Å for B", "note": "The lattice lengths are the unstrained crystal's, and the bare levels the strained film's.", "bare_work_function_eV": 4.1}, "fit": "2 cells of TaB₂(10-12) on 2 of PbSe(100), with [10-1-1] along [001], in 37.8 Å² and 80 atoms; the film is strained by −0.3% and −2.2% in the plane and +0.6% along its normal", "values": {"electron_barrier_eV": null, "hole_barrier_eV": null, "work_of_separation_J_per_m2": 2.15, "shortest_distance_across_A": 2.63, "interface_dipole_eV": null}, "standard_errors": {"electron_barrier_eV": null, "hole_barrier_eV": null, "interface_dipole_eV": null}, "definitions": {"electron_barrier_eV": "The substrate's conduction edge less the Fermi level.", "hole_barrier_eV": "The Fermi level less the substrate's valence edge.", "work_of_separation_J_per_m2": "The energy to part the interface into two relaxed slabs, with the film still strained.", "shortest_distance_across_A": "The shortest distance between an atom of the substrate and one of the film.", "interface_dipole_eV": "How far joining raises the film's levels against the substrate's, from where a common vacuum level puts them.", "standard_errors": "Rough allowances for tied endings, a field in a slab, charge in r²SCAN's bands or a semimetal's gap on the k-mesh. They aren't statistical, and leave out the method's own error."}, "search": ["the learned potential PET-MAD, with D3's dispersion, relaxed 32 placings of 2 pairs of endings, and has a work of separation of 2.37 J/m² for this one", "PbSe ends, before relaxing and in one cell of its face, in PbSe, PbSe at 3.1 Å", "TaB₂ ends, before relaxing and in one cell of its face, in Ta, B at 0.5 Å, B at 0.9 Å, Ta at 1.4 Å"], "other_endings": null, "bonding": "shortest distance across 2.63 Å (Ta–Se, the film's atom first); contacts within 1.17 times their covalent radii and 0.7 Å of both atoms' shortest: Ta–Se 13.2 per nm² at 2.63–2.69 Å, Ta–Pb 7.9 per nm² at 3.16–3.20 Å", "structure": {"cell_A": [[4.345, 4.345, 0.0], [-4.345, 4.345, 0.0], [0.0, 0.0, 48.0]], "symbols": "Pb Se Pb Se Pb Se Pb Se Pb Se Pb Se Pb Se Pb Se Pb Se Pb Se Pb Se Pb Se Pb Se Pb Se Pb Se Pb Se B B Ta B B Ta B B Ta B B Ta B B Ta B B Ta B B Ta B B Ta B B Ta B B Ta B B Ta B B Ta B B Ta B B Ta B B Ta B B Ta", "substrate_atoms": 32, "positions_from_the_learned_potential_A": [[2.17, 2.17, 7.01], [-0.0, 8.68, 6.99], [4.34, 4.34, 9.89], [2.17, 2.17, 9.89], [2.17, 2.17, 13.09], [0.0, 0.0, 13.09], [0.0, 0.0, 16.17], [2.17, 2.17, 16.17], [2.17, 2.17, 19.24], [0.0, 0.0, 19.24], [0.0, 0.0, 22.31], [2.17, 2.17, 22.31], [2.23, 2.25, 25.28], [4.32, 4.32, 25.4], [-3.33, 5.36, 28.3], [3.06, 3.07, 29.19], [2.17, 6.52, 7.01], [-0.0, 4.34, 6.99], [-0.0, 4.34, 9.89], [2.17, 6.51, 9.89], [-2.17, 2.17, 13.09], [0.0, 4.35, 13.09], [0.0, 4.35, 16.17], [-2.17, 2.17, 16.17], [-2.17, 2.17, 19.24], [0.0, 4.35, 19.24], [0.0, 4.35, 22.31], [-2.17, 2.17, 22.31], [2.17, 6.51, 25.28], [0.0, 4.32, 25.3], [-0.07, 4.28, 28.79], [2.01, 6.36, 28.35], [1.79, 3.96, 41.01], [1.25, 5.6, 40.76], [-0.33, 4.02, 40.17], [-2.02, 2.33, 39.94], [-2.59, 3.93, 39.47], [2.31, 4.48, 38.8], [0.63, 2.8, 38.37], [0.08, 4.43, 37.91], [-1.56, 2.78, 37.47], [1.14, 5.49, 36.97], [0.58, 7.1, 36.51], [1.1, 3.27, 36.05], [-0.55, 1.62, 35.58], [-1.12, 3.22, 35.11], [1.57, 5.92, 34.62], [-0.08, 4.27, 34.17], [-0.65, 5.89, 33.69], [-0.11, 2.05, 33.23], [2.59, 4.76, 32.75], [2.03, 6.38, 32.31], [0.38, 4.73, 31.9], [-1.22, 3.13, 31.33], [-1.8, 4.7, 30.94], [0.96, 7.42, 30.52], [-0.38, 6.14, 41.01], [3.43, 3.43, 40.76], [1.85, 1.85, 40.17], [0.16, 0.16, 39.94], [-0.42, 1.75, 39.47], [0.13, 6.65, 38.8], [-1.54, 4.98, 38.37], [2.26, 2.26, 37.91], [0.61, 0.61, 37.47], [3.31, 3.32, 36.97], [2.75, 4.93, 36.51], [-1.07, 5.45, 36.05], [-2.72, 3.79, 35.58], [1.05, 1.05, 35.11], [3.75, 3.75, 34.62], [2.09, 2.1, 34.16], [1.54, 3.7, 33.69], [-2.29, 4.23, 33.23], [0.41, 6.94, 32.75], [4.21, 4.22, 32.29], [2.56, 2.57, 31.8], [0.95, 0.95, 31.27], [0.35, 2.55, 30.94], [3.07, 5.31, 30.52]], "relaxed_positions_A": [[2.17, 2.17, 7.01], [-0.0, 8.68, 6.99], [4.34, 4.34, 9.89], [2.17, 2.17, 9.89], [2.17, 2.17, 13.09], [0.0, 0.0, 13.09], [0.0, 0.0, 16.17], [2.17, 2.17, 16.17], [2.17, 2.17, 19.24], [0.0, 0.0, 19.24], [0.0, 0.0, 22.31], [2.17, 2.17, 22.31], [2.23, 2.23, 25.31], [4.31, 4.31, 25.38], [-3.38, 5.31, 28.24], [3.02, 3.02, 29.24], [2.17, 6.52, 7.01], [-0.0, 4.34, 6.99], [-0.0, 4.34, 9.89], [2.17, 6.51, 9.89], [-2.17, 2.17, 13.09], [0.0, 4.35, 13.09], [0.0, 4.35, 16.17], [-2.17, 2.17, 16.17], [-2.17, 2.17, 19.24], [0.0, 4.35, 19.24], [0.0, 4.35, 22.31], [-2.17, 2.17, 22.31], [2.19, 6.53, 25.25], [0.0, 4.34, 25.31], [0.03, 4.38, 28.77], [2.08, 6.43, 28.33], [1.77, 3.94, 41.05], [1.23, 5.57, 40.81], [-0.35, 4.0, 40.21], [-2.04, 2.31, 39.98], [-2.62, 3.9, 39.51], [2.28, 4.45, 38.85], [0.6, 2.78, 38.41], [0.06, 4.41, 37.95], [-1.59, 2.76, 37.51], [1.12, 5.46, 37.01], [0.56, 7.08, 36.55], [1.08, 3.25, 36.09], [-0.57, 1.6, 35.62], [-1.13, 3.21, 35.14], [1.57, 5.92, 34.65], [-0.07, 4.27, 34.2], [-0.64, 5.89, 33.71], [-0.11, 2.06, 33.29], [2.6, 4.77, 32.75], [2.05, 6.39, 32.29], [0.39, 4.73, 31.93], [-1.2, 3.14, 31.33], [-1.79, 4.71, 30.97], [0.98, 7.46, 30.51], [-0.4, 6.11, 41.05], [3.4, 3.4, 40.81], [1.82, 1.82, 40.21], [0.13, 0.13, 39.98], [-0.44, 1.73, 39.51], [0.11, 6.63, 38.85], [-1.57, 4.95, 38.41], [2.23, 2.24, 37.95], [0.59, 0.59, 37.51], [3.29, 3.29, 37.01], [2.73, 4.9, 36.55], [-1.1, 5.42, 36.09], [-2.74, 3.78, 35.62], [1.04, 1.04, 35.15], [3.73, 3.73, 34.66], [2.09, 2.09, 34.21], [1.54, 3.7, 33.71], [-2.29, 4.23, 33.29], [0.43, 6.95, 32.75], [4.22, 4.22, 32.32], [2.57, 2.57, 31.85], [0.96, 0.96, 31.29], [0.36, 2.56, 30.97], [3.12, 5.32, 30.51]], "largest_force_eV_per_A": 0.043}, "notes_on_the_results": {"warnings": ["Spin–orbit coupling may close or invert PbSe's gap, so its edges may be out by a few tenths of an eV.", "The Fermi level has reached r²SCAN's own conduction band, whose carriers hold it back, so the barriers are less sure. The edges are read just behind the relaxed atoms.", "The joined cell has rearranged, moving an atom of Se in PbSe by 1.4 Å, and another search could end elsewhere.", "The comparison with measurements had no search of the whole zone, and took every spin–orbit shift from r²SCAN, so it doesn't test how the edges of PbSe are found here."], "why_null": "Values of electron_barrier_eV, hole_barrier_eV, interface_dipole_eV and other_endings that aren't known to be sound are left out."}, "run_times": ["structure search with the learned potential PET-MAD and D3 (80 atoms): 228 s on 16 vCPUs (AMD EPYC).", "r²SCAN+rVV10 potentials and edges of a bulk crystal in our DFT code (2 atoms): 4 s on 16 vCPUs (AMD EPYC).", "HSE06 band edges of a bulk crystal in our DFT code (2 atoms): 6 s on 16 vCPUs (AMD EPYC).", "r²SCAN+rVV10 relaxation of a slab in our DFT code, 5 runs (32 to 80 atoms): 57 to 253 s each on 16 vCPUs (AMD EPYC, Intel Xeon).", "r²SCAN+rVV10 single point of a slab in our DFT code, 5 runs (32 to 80 atoms): 19 to 154 s each on 16 vCPUs (AMD EPYC).", "HSE06 band edges of PbSe, at listed points and over the zone, in our DFT code (2 atoms): 9 s on 16 vCPUs (Intel Xeon).", "HSE06 band edges of PbSe over the zone, without and with spin–orbit coupling, each started from r²SCAN, in our DFT code (2 atoms): 41 s on 16 vCPUs (Intel Xeon)."]}